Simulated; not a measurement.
{"series": "Selective deposition: AlH₃(NMe₃) [trihydrido(trimethylamine)aluminium] on a layer of aniline on each surface", "what_changes": "the surface", "about": "These values are gathered from the members' own records, and the series may have further members that aren't given here. A pair of members is compared in the methods that have both. The methods disagree on it if two put it in opposite orders, each by more than any stated margin, and it's otherwise too close to tell if one is within that margin. Signs are counted likewise. A percentage is null where the mean size is within the margin. Agreement between methods doesn't show that they're right.", "quantities": [{"quantity": "the whole precursor's adsorption energy on the full layer, in eV", "methods_and_checks": ["Plane-wave PAW DFT on slabs in the DFT code. Learned potentials proposed the structures, r²SCAN+rVV10 converged them, and any other method is a single point on those. Energies have no zero-point terms. Each member has the fastest of its searched reactions, by transition-state theory at 250 °C and 10 Pa, so the sort can change along the series. A product can fall back until its by-product leaves, or until a further step uses it up, which is assumed to take a second. An H atom that splits off an arriving molecule on a metal is assumed not to return. The layer is one packing in a small periodic cell, on an ideal slab, and a missing molecule repeats in every cell. A real layer has a range of gaps, and boundaries and dirt, and can spread aside to make room. A co-reactant can also change it, as by hydrolysing a silane's remaining ligands. So these numbers don't say whether a real film grows. No barrier in a layer has been checked against a measurement. Forty cases on layers were searched again, from another seed and with twice the effort. In r²SCAN+rVV10, 76 bound states moved by 0.06 eV on average (5% of the binding), and three were lower by 0.2 to 0.9 eV. 126 reactions' tops moved by 0.15 eV (13% of their mean distance from the gas's level): 12 were lower by 0.2 to 1.3 eV, and 14 higher by 0.2 to 1.0. So the fastest rate at 250 °C moved over a hundredfold on 17 of 75 faces. Both searches share their potentials and their rules for sites, and can miss the same path. These are calculated steps on ideal slabs, and no forecast of whether or where a film grows, even where the methods agree. A rule that we built on such steps called 22 of 50 published cases of selective deposition rightly (44%), where always saying “no selectivity” gets 25."], "members": [{"member": "bare Ru(0001)", "r²SCAN+rVV10": -3.78, "rev-vdW-DF2": -3.23, "optB88-vdW": -3.09}, {"member": "bare TiN(100)", "r²SCAN+rVV10": -0.34, "rev-vdW-DF2": -0.3, "optB88-vdW": -0.45}]}, {"quantity": "the energy of the fastest reaction's top on the full layer, from the reactants, in eV", "methods_and_checks": ["Plane-wave PAW DFT on slabs in the DFT code. Learned potentials proposed the structures, r²SCAN+rVV10 converged them, and any other method is a single point on those. Energies have no zero-point terms. Each member has the fastest of its searched reactions, by transition-state theory at 250 °C and 10 Pa, so the sort can change along the series. A product can fall back until its by-product leaves, or until a further step uses it up, which is assumed to take a second. An H atom that splits off an arriving molecule on a metal is assumed not to return. The layer is one packing in a small periodic cell, on an ideal slab, and a missing molecule repeats in every cell. A real layer has a range of gaps, and boundaries and dirt, and can spread aside to make room. A co-reactant can also change it, as by hydrolysing a silane's remaining ligands. So these numbers don't say whether a real film grows. No barrier in a layer has been checked against a measurement. Forty cases on layers were searched again, from another seed and with twice the effort. In r²SCAN+rVV10, 76 bound states moved by 0.06 eV on average (5% of the binding), and three were lower by 0.2 to 0.9 eV. 126 reactions' tops moved by 0.15 eV (13% of their mean distance from the gas's level): 12 were lower by 0.2 to 1.3 eV, and 14 higher by 0.2 to 1.0. So the fastest rate at 250 °C moved over a hundredfold on 17 of 75 faces. Both searches share their potentials and their rules for sites, and can miss the same path. These are calculated steps on ideal slabs, and no forecast of whether or where a film grows, even where the methods agree. A rule that we built on such steps called 22 of 50 published cases of selective deposition rightly (44%), where always saying “no selectivity” gets 25."], "members": [{"member": "bare Ru(0001)", "note": "AlH₃(NMe₃) → AlH₂(NMe₃)* + H*.", "r²SCAN+rVV10": -3.59, "rev-vdW-DF2": -3.06, "optB88-vdW": -2.9}, {"member": "bare TiN(100)", "note": "[C₆H₅N]H* + AlH₃(NMe₃) → [C₆H₅N]AlH₂(NMe₃)* + H₂, where the inhibitor's group is in square brackets.", "rev-vdW-DF2": 2.04, "optB88-vdW": 1.87}]}, {"quantity": "the whole precursor's adsorption energy on the layer with one molecule missing, in eV", "methods_and_checks": ["Plane-wave PAW DFT on slabs in the DFT code. Learned potentials proposed the structures, r²SCAN+rVV10 converged them, and any other method is a single point on those. Energies have no zero-point terms. Each member has the fastest of its searched reactions, by transition-state theory at 250 °C and 10 Pa, so the sort can change along the series. A product can fall back until its by-product leaves, or until a further step uses it up, which is assumed to take a second. An H atom that splits off an arriving molecule on a metal is assumed not to return. The layer is one packing in a small periodic cell, on an ideal slab, and a missing molecule repeats in every cell. A real layer has a range of gaps, and boundaries and dirt, and can spread aside to make room. A co-reactant can also change it, as by hydrolysing a silane's remaining ligands. So these numbers don't say whether a real film grows. No barrier in a layer has been checked against a measurement. Forty cases on layers were searched again, from another seed and with twice the effort. In r²SCAN+rVV10, 76 bound states moved by 0.06 eV on average (5% of the binding), and three were lower by 0.2 to 0.9 eV. 126 reactions' tops moved by 0.15 eV (13% of their mean distance from the gas's level): 12 were lower by 0.2 to 1.3 eV, and 14 higher by 0.2 to 1.0. So the fastest rate at 250 °C moved over a hundredfold on 17 of 75 faces. Both searches share their potentials and their rules for sites, and can miss the same path. These are calculated steps on ideal slabs, and no forecast of whether or where a film grows, even where the methods agree. A rule that we built on such steps called 22 of 50 published cases of selective deposition rightly (44%), where always saying “no selectivity” gets 25."], "members": [{"member": "bare Ru(0001)", "r²SCAN+rVV10": -4.31, "rev-vdW-DF2": -3.73, "optB88-vdW": -3.56}]}, {"quantity": "the energy of the fastest reaction's top on the layer with one molecule missing, from the reactants, in eV", "methods_and_checks": ["Plane-wave PAW DFT on slabs in the DFT code. Learned potentials proposed the structures, r²SCAN+rVV10 converged them, and any other method is a single point on those. Energies have no zero-point terms. Each member has the fastest of its searched reactions, by transition-state theory at 250 °C and 10 Pa, so the sort can change along the series. A product can fall back until its by-product leaves, or until a further step uses it up, which is assumed to take a second. An H atom that splits off an arriving molecule on a metal is assumed not to return. The layer is one packing in a small periodic cell, on an ideal slab, and a missing molecule repeats in every cell. A real layer has a range of gaps, and boundaries and dirt, and can spread aside to make room. A co-reactant can also change it, as by hydrolysing a silane's remaining ligands. So these numbers don't say whether a real film grows. No barrier in a layer has been checked against a measurement. Forty cases on layers were searched again, from another seed and with twice the effort. In r²SCAN+rVV10, 76 bound states moved by 0.06 eV on average (5% of the binding), and three were lower by 0.2 to 0.9 eV. 126 reactions' tops moved by 0.15 eV (13% of their mean distance from the gas's level): 12 were lower by 0.2 to 1.3 eV, and 14 higher by 0.2 to 1.0. So the fastest rate at 250 °C moved over a hundredfold on 17 of 75 faces. Both searches share their potentials and their rules for sites, and can miss the same path. These are calculated steps on ideal slabs, and no forecast of whether or where a film grows, even where the methods agree. A rule that we built on such steps called 22 of 50 published cases of selective deposition rightly (44%), where always saying “no selectivity” gets 25."], "members": [{"member": "bare Ru(0001)", "note": "AlH₃(NMe₃) → AlH₂(NMe₃)* + H*.", "r²SCAN+rVV10": -4.2, "rev-vdW-DF2": -3.62, "optB88-vdW": -3.44}, {"member": "bare TiN(100)", "note": "[C₆H₅N]H* + AlH₃(NMe₃) → [C₆H₅N]AlH₂(NMe₃)* + H₂, where the inhibitor's group is in square brackets. Its top is a constrained structure, and no saddle.", "r²SCAN+rVV10": 0.07, "rev-vdW-DF2": 0.09, "optB88-vdW": -0.19}]}]}